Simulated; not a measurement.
{"series": "Adsorption of the compounds MCp2 on fluorinated monoclinic HfO₂(-111), with 18.3 F per nm²", "what_changes": "the central atom M", "about": "These values are gathered from the members' own records, and the series may have further members that aren't given here. A pair of members is compared in the methods that have both. The methods disagree on it if two put it in opposite orders, each by more than any stated margin, and it's otherwise too close to tell if one is within that margin. Signs are counted likewise. A percentage is null where the mean size is within the margin. Agreement between methods doesn't show that they're right.", "quantities": [{"quantity": "adsorption energy, in eV", "methods_and_checks": ["Plane-wave PAW DFT, with one adsorbate in a periodic slab's cell. A learned potential proposed the poses, r²SCAN+rVV10 relaxed the best, and the other functionals took its lowest structure, which they relaxed again on metals and left as it was elsewhere, so another form may be lower in them. Each value is for the lowest structure found in which the adsorbate stays whole, counted from the clean slab and the free adsorbate, and is negative for binding. A member that reacted in every start, or in effect in its lowest structure, is missing. Reactions weren't searched for and no barrier was calculated, so a member with no remark on a lower product may be only metastable too. Members can also differ in their cell, as each one's coverage shows, and unlike surfaces in their slab's thickness and in how fully they're ended."], "members": [{"member": "MgCp2", "note": "0.8 per nm²; C bonded to the surface's Hf at 2.30 Å, with 3 Mg–C bonds much stretched, with 2 Hf–O and 3 Hf–F bonds of the slab opened; counted from a metastable form of the clean slab; its class is unchecked against measurements; its own record has a doubt", "r²SCAN+rVV10": -1.05, "rev-vdW-DF2": -1.01, "RPBE-D3": -1.24, "HSE06-D3": -1.23, "ωB97M-V": -1.1}, {"member": "CoCp2", "note": "0.8 per nm²; no bond to the surface, with 3 Hf–F bonds of the slab opened; counted from a metastable form of the clean slab; its class is unchecked against measurements", "r²SCAN+rVV10": -0.96, "rev-vdW-DF2": -1.01, "RPBE-D3": -1.13, "HSE06-D3": -0.84, "ωB97M-V": -0.48}, {"member": "NiCp2", "note": "0.8 per nm²; no bond to the surface, with 1 Hf–F bond of the slab opened; counted from a metastable form of the clean slab; its class is unchecked against measurements", "r²SCAN+rVV10": -0.71, "rev-vdW-DF2": -0.55, "RPBE-D3": -0.52, "HSE06-D3": -0.75, "ωB97M-V": -0.7}, {"member": "RuCp2", "note": "0.8 per nm²; no bond to the surface; counted from a metastable form of the clean slab; its class is unchecked against measurements", "r²SCAN+rVV10": -0.63, "rev-vdW-DF2": -0.45, "RPBE-D3": -0.46, "HSE06-D3": -0.68, "ωB97M-V": -0.67}], "agreement": {"margin": 0.05, "all methods": {"on_each_member's_sign": {"agree": 4, "disagree": 0}, "on_each_pair's_order": {"agree": 2, "disagree": 2, "too_close_to_tell": 2}}, "rev-vdW-DF2 against r²SCAN+rVV10": {"on_each_member's_sign": {"agree": 4, "disagree": 0}, "on_each_pair's_order": {"agree": 5, "disagree": 0, "too_close_to_tell": 1}, "mean_difference": 0.0825, "mean_absolute_difference_as_percent_of_the_mean_size": 12.8, "mean_absolute_difference_in_changes_between_members_as_percent_of_their_mean_size": 53.6}, "RPBE-D3 against r²SCAN+rVV10": {"on_each_member's_sign": {"agree": 4, "disagree": 0}, "on_each_pair's_order": {"agree": 6, "disagree": 0}, "mean_difference": 0.0, "mean_absolute_difference_as_percent_of_the_mean_size": 21.5, "mean_absolute_difference_in_changes_between_members_as_percent_of_their_mean_size": 98.0}, "HSE06-D3 against r²SCAN+rVV10": {"on_each_member's_sign": {"agree": 4, "disagree": 0}, "on_each_pair's_order": {"agree": 6, "disagree": 0}, "mean_difference": -0.0375, "mean_absolute_difference_as_percent_of_the_mean_size": 11.6, "mean_absolute_difference_in_changes_between_members_as_percent_of_their_mean_size": 60.3}, "ωB97M-V against r²SCAN+rVV10": {"on_each_member's_sign": {"agree": 4, "disagree": 0}, "on_each_pair's_order": {"agree": 3, "disagree": 2, "too_close_to_tell": 1}, "mean_difference": 0.1, "mean_absolute_difference_as_percent_of_the_mean_size": 17.3, "mean_absolute_difference_in_changes_between_members_as_percent_of_their_mean_size": 108.6}}}]}